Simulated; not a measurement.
{"series": "Pairs of Sc on a site of Ga with a defect on a site of N in wurtzite GaN, at the charge +1", "what_changes": "the partner", "about": "These values are gathered from the members' own records, and the series may have further members that aren't given here. A pair of members is compared in the methods that have both. The methods disagree on it if two put it in opposite orders, each by more than any stated margin, and it's otherwise too close to tell if one is within that margin. Signs are counted likewise. A percentage is null where the mean size is within the margin. Agreement between methods doesn't show that they're right.", "quantities": [{"quantity": "the relaxation volume with the Fermi level tied to the conduction band's edge, in Å³", "methods_and_checks": ["Plane-wave PAW DFT, from supercells' stresses, with each method on its own lattice. Against measurements, and as a share of their mean size, HSE06 missed the volumes of 12 dopants in Si, Ge, GaAs and diamond by 20% on average, the pressure shifts of 16 levels in Si, Ge, GaAs and InP by 19%, and the traceless dipoles of 6 defects in Si and diamond by 26%, with every clear sign right. Most of those levels' shifts are largely the band's own. No other host was checked, and so no oxide or nitride."], "members": [{"member": "O on a site of N", "HSE06": 11.9, "DD-r²SCAN": 11.8, "r²SCAN": 11.7}, {"member": "a vacancy of N", "HSE06": 9.2, "DD-r²SCAN": 9.0, "r²SCAN": 8.7}], "agreement": {"margin": 0.7, "all methods": {"on_each_member's_sign": {"agree": 2, "disagree": 0}, "on_each_pair's_order": {"agree": 1, "disagree": 0}}, "DD-r²SCAN against HSE06": {"on_each_member's_sign": {"agree": 2, "disagree": 0}, "on_each_pair's_order": {"agree": 1, "disagree": 0}, "mean_difference": -0.15, "mean_absolute_difference_as_percent_of_the_mean_size": 1.4, "mean_absolute_difference_in_changes_between_members_as_percent_of_their_mean_size": 3.7}, "r²SCAN against HSE06": {"on_each_member's_sign": {"agree": 2, "disagree": 0}, "on_each_pair's_order": {"agree": 1, "disagree": 0}, "mean_difference": -0.35, "mean_absolute_difference_as_percent_of_the_mean_size": 3.3, "mean_absolute_difference_in_changes_between_members_as_percent_of_their_mean_size": 11.1}}}]}